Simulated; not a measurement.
{"reaction": "GeH(OH)3 + H2O → Ge(OH)4 + H2", "what": "Protolysis in the gas: the OH of H2O takes the place of H on Ge, and that leaves with its H.", "about": "One reaction of two uncharged molecules in the gas. The first is a precursor for atomic layer or chemical vapour deposition, a fragment of one or the product of its earlier exchanges, and the other a co-reactant, etchant, by-product or radical that it may meet. Such reactions run where doses overlap, and are only analogues of those on a surface. The reaction was listed by rule, so the same pair may react faster in another way, and its molecules may never have been made. Each is taken as a monomer, though some, such as BH3 and many of Al's, dimerise. Formulas show which atoms are joined, and no multiple bonds.", "method": {"program": "PySCF 2.15.1, in Gaussian basis sets with density fitting. Elements beyond Kr have scalar-relativistic core potentials, and lighter ones no relativity.", "search": "The learned potential OrbMol-v2 searched each molecule's shapes, conformers and spins. It sought the path from random guesses with the bonds half made, and by drawing the free molecules together, and followed each saddle down on both sides. Isomers of one complex are taken to interconvert freely.", "structures": "The lowest few forms of each molecule and the lowest path's saddles were relaxed in ωB97X-D3(BJ), in def2-TZVP with def2-SVP on C and H. So were that path's intermediates, and the reactants' complex and the deepest one where the potential binds them by over 34 kJ/mol, in one whole spin. That functional also gave the harmonic vibrations (by finite differences), the dipoles, the Mayer bond orders and the Hirshfeld charges, whose free atoms are spherical, spin-restricted Hartree–Fock ones.", "energies": "Single points on those structures in def2-TZVPD, with no counterpoise correction. ωB97M-V is the main method, and each molecule has the spin that is lowest in it. Open shells are unrestricted, and so is a singlet saddle, pair's complex or molecule with a partly filled d shell, where ωB97X-D3(BJ) finds that lower. Those states were tested for stability only in that functional, from which the others start. The d⁰ molecules of Cr, Ru and Os were tested too, unless a doubt says otherwise, but are taken as open shells only where all four functionals prefer that by 8 kJ/mol or more, since exact exchange favours it. Other singlet molecules are restricted and untested. r²SCAN has no exact exchange, and usually puts barriers too low. Spin–orbit coupling is left out, but for the levels of free O, OH and halogen atoms, which are from separate first-order PBE0 runs in our DFT code.", "CCSD(T)": "On restricted Hartree–Fock orbitals with a frozen core, in def2-TZVPP, plus MP2's change on going to def2-QZVPP. It isn't extrapolated to a complete basis. Transition metals' outer s and p shells, and the d shells of Ga to Br and In to I, are correlated in these valence bases with no counterpoise correction, which overbinds their saddles and complexes (by up to 26 kJ/mol, or 39%, in a few tests in MP2).", "thermal_terms": "Ideal gases at 1 bar, of rigid rotors with unscaled harmonic vibrations, each in one conformer. The entropy of modes under about 100 cm⁻¹ is damped by Grimme's formula. All the methods share these terms.", "rates": "Transition-state theory from the free reactants over each saddle, with Eckart's tunnelling. That is in series with their meeting, as hard spheres 5 Å across, and with the products' parting, by detailed balance with such a meeting (or for a single product, with its falling apart at kT/h). They're forward rates, in the limit of high pressure, with any complex in a steady state. An error of 10 kJ/mol changes one eightfold at 300 °C. The shared entropies' error can be tenfold too, and isn't in the spread."}, "known_errors": ["Against measurements on small molecules, ωB97M-V missed three of our five marks. Its reaction enthalpies are off by 7 kJ/mol on average (8%) in 27 cases with no transition metal, which passed, and by 20 (24%) in 14 with one, which missed. Its 16 rates of abstraction are off threefold on average, which passed. Its 12 other rates are off twentyfold, and their changes between like cases by 106%, which missed. The worst are its only two of transition metals: Ti(NMe2)4 with NH3 is ten million times too slow, for no known reason, and Fe(CO)4 with H2, which changes spin, 20,000 times too fast. Its 20 activation energies are off by 7 kJ/mol (42%), which missed. In that order CCSD(T), which lacks that Ti case, is off by 6%, 16%, elevenfold, eightfold and 21%. Four more cases have no calculated rate. Nearly all the rates are of silanes and germanes, and none is of Mo, W, Ru, Rh or Ir, nor of an exchange between centres, a silylation, an addition to an oxo or a transfer of O.", "In 47 random cases with a rate, most of them small, a separate search from other random starts gave one over ten times higher in 1 (2%), by 300,000 times, and over ten times lower in 2.", "DFT refines only the potential's lowest saddle for a stage, unless that fails. "], "molecules": {"GeH(OH)3": {"spin": "singlet", "reacting_bonds": ["Ge–H 1.53 Å, order 0.94"], "charges_e": ["Ge +0.57"], "dipole_D": 1.49, "symmetry_number": 1}, "H2O": {"spin": "singlet", "reacting_bonds": ["H–O 0.96 Å, order 1.00"], "dipole_D": 2.05, "symmetry_number": 2}, "Ge(OH)4": {"spin": "singlet", "reacting_bonds": ["Ge–O 1.76 Å, order 1.13"], "charges_e": ["Ge +0.64"], "dipole_D": 0.02, "symmetry_number": 2}, "H2": {"spin": "singlet", "reacting_bonds": ["H–H 0.76 Å, order 1.00"], "dipole_D": 0.0, "symmetry_number": 2}}, "reaction_enthalpy_at_298_K_kJ_mol": {"ωB97M-V": -36.5, "PW6B95-D3(BJ)": -35.8, "PBE0-D3(BJ)": -31.4, "r²SCAN-D4": -43.1, "CCSD(T)": -40.2, "range": "11.7 kJ/mol, 31% of their mean size", "signs": "agree"}, "of_which_zero_point_kJ_mol": -13.0, "reaction_entropy_at_298_K_J_mol_K": -45.2, "ωB97M-V_reaction_free_energy_at_1_bar_kJ_mol": {"100 °C": -19.8, "200 °C": -16.0, "300 °C": -12.4, "400 °C": -9.2}, "paths": [{"whole_spin": "singlet", "tries": 336, "path": "The lowest found. A lower one may exist.", "stages": [{"saddle_between": "the reactants' complex and the products' complex, by descents in DFT", "imaginary_mode_cm-1": "1364i", "enthalpy_over_the_free_reactants_at_298_K_kJ_mol": {"ωB97M-V": 147.6, "PW6B95-D3(BJ)": 147.9, "PBE0-D3(BJ)": 139.5, "r²SCAN-D4": 124.9, "CCSD(T)": 154.7, "range": "29.8 kJ/mol, 21% of their mean size", "signs": "agree"}, "of_which_zero_point_kJ_mol": 0.0, "entropy_at_298_K_J_mol_K": -168.3, "parting": ["Ge–H 1.86 Å, order 0.43", "H–O 1.29 Å, order 0.34"], "forming": ["Ge–O 1.97 Å, order 0.67", "H–H 0.99 Å, order 0.50"], "other_bonds_between_the_two": ["Ge–H 1.91 Å, order 0.17"], "charge_on_the_first_reactants_atoms_e": 0.02, "structure_Å": "O 0.00 0.00 0.00; H -0.72 0.48 -0.42; Ge 0.01 -1.71 -0.48; H -1.19 -2.03 0.92; O 1.71 -2.06 -0.19; H 2.20 -1.23 -0.05; O -0.75 -1.61 -2.06; H -0.95 -2.50 -2.39; O -0.37 -3.64 -0.30; H 0.41 -4.12 -0.01; H -0.97 -2.94 0.61"}], "lowest_complexes_found": [{"what": "the reactants' complex", "enthalpy_over_the_free_reactants_at_298_K_kJ_mol": {"ωB97M-V": -32.1, "PW6B95-D3(BJ)": -29.7, "PBE0-D3(BJ)": -33.6, "r²SCAN-D4": -34.6, "range": "4.9 kJ/mol, 15% of their mean size", "signs": "agree"}, "entropy_at_298_K_J_mol_K": -138.6, "parting": ["Ge–H 1.52 Å, order 0.95", "H–O 0.98 Å, order 0.97"], "forming": ["Ge–O 3.46 Å, order 0.03", "H–H 4.22 Å, order 0.00"], "charge_on_the_first_reactants_atoms_e": -0.02}]}], "rates": {"°C": [100, 200, 300, 400], "log10_rate_constant_cm3_per_molecule_and_s": {"ωB97M-V": [-35.2, -30.9, -28.0, -26.0], "PW6B95-D3(BJ)": [-35.2, -31.0, -28.1, -26.0], "PBE0-D3(BJ)": [-34.1, -30.0, -27.3, -25.3], "r²SCAN-D4": [-32.0, -28.4, -26.0, -24.2], "CCSD(T)": [-36.2, -31.7, -28.7, -26.5], "range": [4.2, 3.3, 2.7, 2.3]}, "ωB97M-V_log10_chance_per_collision": [-25.9, -21.7, -18.9, -16.8], "ωB97M-V_limited_at_300_°C_by": "a saddle", "ωB97M-V_tunnelling_factor_at_the_highest_saddle": [4.6, 2.3, 1.7, 1.5]}, "run_times": ["search over shapes, conformers and spins, with the learned potential OrbMol-v2, 4 runs (2 to 9 atoms): 12 to 30 s each on 4 vCPUs (AMD EPYC, Intel Xeon).", "ωB97X-D3(BJ) relaxations and vibrations, and single points in four functionals, in PySCF, 2 runs (8 to 9 atoms): 146 to 415 s each on 8 vCPUs (AMD EPYC).", "ωB97X-D3(BJ) relaxations and vibrations, and single points in four functionals, in PySCF, 2 runs (2 to 3 atoms): 8 to 18 s each on 4 vCPUs (AMD EPYC).", "search for a reaction's path, with the learned potential OrbMol-v2, 2 runs (11 atoms): 162 to 521 s each on 16 vCPUs (AMD EPYC, Intel Xeon).", "ωB97X-D3(BJ) saddle search and vibrations, and single points in four functionals, in PySCF (11 atoms): 1,241 s on 8 vCPUs (Intel Xeon).", "ωB97X-D3(BJ) relaxation of a complex, its vibrations, and single points in four functionals, in PySCF (11 atoms): 852 s on 8 vCPUs (AMD EPYC).", "CCSD(T) in a triple-zeta basis, and MP2 in that and a quadruple-zeta one, in PySCF (11 atoms): 699 s on 16 vCPUs (AMD EPYC).", "CCSD(T) in a triple-zeta basis, and MP2 in that and a quadruple-zeta one, in PySCF, 2 runs (8 to 9 atoms): 167 to 457 s each on 8 vCPUs (AMD EPYC).", "CCSD(T) in a triple-zeta basis, and MP2 in that and a quadruple-zeta one, in PySCF, 2 runs (2 to 3 atoms): 4 to 5 s each on 4 vCPUs (AMD EPYC)."]}